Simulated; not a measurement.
{"series": "On fluorinated bixbyite In₂O₃(111), with 3.4 F per nm², one In atom takes one NH₃ after another", "what_changes": "their number", "about": "These values are gathered from the members' own records, and the series may have further members that aren't given here. A pair of members is compared in the methods that have both. The methods disagree on it if two put it in opposite orders, each by more than any stated margin, and it's otherwise too close to tell if one is within that margin. Signs are counted likewise. A percentage is null where the mean size is within the margin. Agreement between methods doesn't show that they're right.", "quantities": [{"quantity": "the energy to take up the last ligand, in eV", "methods_and_checks": ["A model of a step in thermal atomic layer etching. Materials and reagents are varied systematically, so this pair needn't be a known or workable etch. Each value is the energy of its equation's right side less the left, so a large positive one is a very unfavourable step. What isn't in square brackets is a gas. Each gas is the one written molecule, though some would condense or form dimers, as those of Al and Ga do strongly. Plane-wave PAW DFT, with no zero-point terms. Learned potentials proposed the structures, r²SCAN+rVV10 converged them, and any other method is a single point on those. RPBE has no dispersion term, so can put a state that dispersion binds, as it does a large adsorbed molecule, far too high. This sort of step hasn't been checked against measurements on surfaces. With two or more ligands on the atom, one search alone can miss a far lower form. "], "members": [{"member": "1", "note": "[surface] + NH₃ → [In with 1 NH₃]. By a learned potential, the surface with 1 NH₃ on its In atom is metastable by about 0.4 eV.", "r²SCAN+rVV10": -0.86, "HSE06-D3(BJ)": -0.8, "rev-vdW-DF2": -0.71, "RPBE": -0.19, "ωB97M-V": -0.85}, {"member": "2", "note": "[In with 1 NH₃] + NH₃ → [In with 2 NH₃]. With 2 NH₃, the In atom has moved 6.4 Å from its site, and is already partly removed. In r²SCAN+rVV10 the last NH₃'s uptake costs energy. Only forms that hold it on this In atom were counted, so that state may be a forced one, whose energy includes the cost of opening the site, or a lower form was missed. The bonds that tie the atom to the surface fall from 6 to 3. By a learned potential, the surface with 2 NH₃ on its In atom is metastable by about 2.1 eV.", "r²SCAN+rVV10": 1.21, "HSE06-D3(BJ)": 0.95, "rev-vdW-DF2": 0.87, "RPBE": 0.45, "ωB97M-V": 1.4}], "agreement": {"margin": 0.03, "all methods but RPBE": {"on_each_member's_sign": {"agree": 2, "disagree": 0}, "on_each_pair's_order": {"agree": 1, "disagree": 0}}, "all methods": {"on_each_member's_sign": {"agree": 2, "disagree": 0}, "on_each_pair's_order": {"agree": 1, "disagree": 0}}, "HSE06-D3(BJ) against r²SCAN+rVV10": {"on_each_member's_sign": {"agree": 2, "disagree": 0}, "on_each_pair's_order": {"agree": 1, "disagree": 0}, "mean_difference": -0.1, "mean_absolute_difference_as_percent_of_the_mean_size": 15.5, "mean_absolute_difference_in_changes_between_members_as_percent_of_their_mean_size": 15.5}, "rev-vdW-DF2 against r²SCAN+rVV10": {"on_each_member's_sign": {"agree": 2, "disagree": 0}, "on_each_pair's_order": {"agree": 1, "disagree": 0}, "mean_difference": -0.095, "mean_absolute_difference_as_percent_of_the_mean_size": 23.7, "mean_absolute_difference_in_changes_between_members_as_percent_of_their_mean_size": 23.7}, "ωB97M-V against r²SCAN+rVV10": {"on_each_member's_sign": {"agree": 2, "disagree": 0}, "on_each_pair's_order": {"agree": 1, "disagree": 0}, "mean_difference": 0.1, "mean_absolute_difference_as_percent_of_the_mean_size": 9.7, "mean_absolute_difference_in_changes_between_members_as_percent_of_their_mean_size": 8.7}, "RPBE against r²SCAN+rVV10": {"on_each_member's_sign": {"agree": 2, "disagree": 0}, "on_each_pair's_order": {"agree": 1, "disagree": 0}, "mean_difference": -0.045, "mean_absolute_difference_as_percent_of_the_mean_size": 69.1, "mean_absolute_difference_in_changes_between_members_as_percent_of_their_mean_size": 69.1}}}, {"quantity": "the energy for the atom to leave with its ligands, in eV", "methods_and_checks": ["A model of a step in thermal atomic layer etching. Materials and reagents are varied systematically, so this pair needn't be a known or workable etch. Each value is the energy of its equation's right side less the left, so a large positive one is a very unfavourable step. What isn't in square brackets is a gas. Each gas is the one written molecule, though some would condense or form dimers, as those of Al and Ga do strongly. Plane-wave PAW DFT, with no zero-point terms. Learned potentials proposed the structures, r²SCAN+rVV10 converged them, and any other method is a single point on those. RPBE has no dispersion term, so can put a state that dispersion binds, as it does a large adsorbed molecule, far too high. This sort of step hasn't been checked against measurements on surfaces. With two or more ligands on the atom, one search alone can miss a far lower form. "], "members": [{"member": "1", "note": "[In with 1 NH₃] → [vacancy] + InF₃(NH₃). By a learned potential, the surface with 1 NH₃ on its In atom is metastable by about 0.4 eV.", "r²SCAN+rVV10": 5.95, "HSE06-D3(BJ)": 5.47, "rev-vdW-DF2": 4.85, "RPBE": 2.89, "ωB97M-V": 6.01}, {"member": "2", "note": "[In with 2 NH₃] → [vacancy] + InF₃(NH₃)₂. With 2 NH₃, the In atom has moved 6.4 Å from its site, and is already partly removed. In r²SCAN+rVV10 the last NH₃'s uptake costs energy. Only forms that hold it on this In atom were counted, so that state may be a forced one, whose energy includes the cost of opening the site, or a lower form was missed. The bonds that tie the atom to the surface fall from 6 to 3. By a learned potential, the surface with 2 NH₃ on its In atom is metastable by about 2.1 eV.", "r²SCAN+rVV10": 3.54, "HSE06-D3(BJ)": 3.41, "rev-vdW-DF2": 2.93, "RPBE": 1.64, "ωB97M-V": 3.47}], "agreement": {"margin": 0.03, "all methods but RPBE": {"on_each_member's_sign": {"agree": 2, "disagree": 0}, "on_each_pair's_order": {"agree": 1, "disagree": 0}}, "all methods": {"on_each_member's_sign": {"agree": 2, "disagree": 0}, "on_each_pair's_order": {"agree": 1, "disagree": 0}}, "HSE06-D3(BJ) against r²SCAN+rVV10": {"on_each_member's_sign": {"agree": 2, "disagree": 0}, "on_each_pair's_order": {"agree": 1, "disagree": 0}, "mean_difference": -0.305, "mean_absolute_difference_as_percent_of_the_mean_size": 6.4, "mean_absolute_difference_in_changes_between_members_as_percent_of_their_mean_size": 14.5}, "rev-vdW-DF2 against r²SCAN+rVV10": {"on_each_member's_sign": {"agree": 2, "disagree": 0}, "on_each_pair's_order": {"agree": 1, "disagree": 0}, "mean_difference": -0.855, "mean_absolute_difference_as_percent_of_the_mean_size": 18.0, "mean_absolute_difference_in_changes_between_members_as_percent_of_their_mean_size": 20.3}, "ωB97M-V against r²SCAN+rVV10": {"on_each_member's_sign": {"agree": 2, "disagree": 0}, "on_each_pair's_order": {"agree": 1, "disagree": 0}, "mean_difference": -0.005, "mean_absolute_difference_as_percent_of_the_mean_size": 1.4, "mean_absolute_difference_in_changes_between_members_as_percent_of_their_mean_size": 5.4}, "RPBE against r²SCAN+rVV10": {"on_each_member's_sign": {"agree": 2, "disagree": 0}, "on_each_pair's_order": {"agree": 1, "disagree": 0}, "mean_difference": -2.48, "mean_absolute_difference_as_percent_of_the_mean_size": 52.3, "mean_absolute_difference_in_changes_between_members_as_percent_of_their_mean_size": 48.1}}}, {"quantity": "the energy of the whole removal from this site, in eV", "methods_and_checks": ["A model of a step in thermal atomic layer etching. Materials and reagents are varied systematically, so this pair needn't be a known or workable etch. Each value is the energy of its equation's right side less the left, so a large positive one is a very unfavourable step. What isn't in square brackets is a gas. Each gas is the one written molecule, though some would condense or form dimers, as those of Al and Ga do strongly. Plane-wave PAW DFT, with no zero-point terms. Learned potentials proposed the structures, r²SCAN+rVV10 converged them, and any other method is a single point on those. RPBE has no dispersion term, so can put a state that dispersion binds, as it does a large adsorbed molecule, far too high. This sort of step hasn't been checked against measurements on surfaces. With two or more ligands on the atom, one search alone can miss a far lower form. "], "members": [{"member": "1", "note": "[surface] + NH₃ → [vacancy] + InF₃(NH₃).", "r²SCAN+rVV10": 5.09, "HSE06-D3(BJ)": 4.68, "rev-vdW-DF2": 4.14, "RPBE": 2.7, "ωB97M-V": 5.16}, {"member": "2", "note": "[surface] + 2 NH₃ → [vacancy] + InF₃(NH₃)₂.", "r²SCAN+rVV10": 3.89, "HSE06-D3(BJ)": 3.57, "rev-vdW-DF2": 3.09, "RPBE": 1.9, "ωB97M-V": 4.02}], "agreement": {"margin": 0.03, "all methods but RPBE": {"on_each_member's_sign": {"agree": 2, "disagree": 0}, "on_each_pair's_order": {"agree": 1, "disagree": 0}}, "all methods": {"on_each_member's_sign": {"agree": 2, "disagree": 0}, "on_each_pair's_order": {"agree": 1, "disagree": 0}}, "HSE06-D3(BJ) against r²SCAN+rVV10": {"on_each_member's_sign": {"agree": 2, "disagree": 0}, "on_each_pair's_order": {"agree": 1, "disagree": 0}, "mean_difference": -0.365, "mean_absolute_difference_as_percent_of_the_mean_size": 8.1, "mean_absolute_difference_in_changes_between_members_as_percent_of_their_mean_size": 7.5}, "rev-vdW-DF2 against r²SCAN+rVV10": {"on_each_member's_sign": {"agree": 2, "disagree": 0}, "on_each_pair's_order": {"agree": 1, "disagree": 0}, "mean_difference": -0.875, "mean_absolute_difference_as_percent_of_the_mean_size": 19.5, "mean_absolute_difference_in_changes_between_members_as_percent_of_their_mean_size": 12.5}, "ωB97M-V against r²SCAN+rVV10": {"on_each_member's_sign": {"agree": 2, "disagree": 0}, "on_each_pair's_order": {"agree": 1, "disagree": 0}, "mean_difference": 0.1, "mean_absolute_difference_as_percent_of_the_mean_size": 2.2, "mean_absolute_difference_in_changes_between_members_as_percent_of_their_mean_size": 5.0}, "RPBE against r²SCAN+rVV10": {"on_each_member's_sign": {"agree": 2, "disagree": 0}, "on_each_pair's_order": {"agree": 1, "disagree": 0}, "mean_difference": -2.19, "mean_absolute_difference_as_percent_of_the_mean_size": 48.8, "mean_absolute_difference_in_changes_between_members_as_percent_of_their_mean_size": 33.3}}}]}